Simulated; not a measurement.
{"property": "nucleation of a metal on a surface: a small cluster, flat against heaped", "metal": "Bi", "atoms": 3, "substrate": "W(110), with half a layer of O in threefold hollows (2×1)", "series": ["Bi clusters on W(110), with half a layer of O in threefold hollows (2×1), by the number of atoms", "Clusters of 3 atoms on W(110), with half a layer of O in threefold hollows (2×1), by the metal", "Clusters of 3 Bi atoms, by the substrate"], "slab": "The slab was cut from the bulk crystal, with 4 atomic layers. The lowest 2 are held at the bulk's places. Its cell has 72 atoms.", "method": "Plane-wave PAW DFT, with a dipole correction, a 3×3 k-mesh and 0.15 eV of Gaussian smearing, from which the energies are extrapolated to none. r²SCAN+rVV10 (cutoff 570 eV) chose the structures. RPBE (510 eV) and PBEsol (510 eV) relaxed those again wherever they give a value, with no wider search. All are on r²SCAN+rVV10's lattice. In the DFT code each final energy had a search for lower electronic states with collinear spins, which doesn't try every magnetic order. There is no spin–orbit, zero-point or thermal term, and no vibrations were calculated. The free atom is in each method's lowest state, which needn't be the real atom's.", "search": "The learned potentials PET-MAD-S v1.6.0 and PET-OMat-S v1.0.0 (with D3) and a third one relaxed 370 random, grown and altered starts, and any that split or came within 4.3 Å of its periodic image was dropped. r²SCAN+rVV10 at 450 eV on a 2×2 k-mesh shifted off Γ began to relax 9 of their low structures, and went on with 4, of which 3 had the full settings. A potential also chose some of the relaxations' steps, but every structure here ends on DFT's own forces (at most 0.06 eV/Å, or 0.08 in the other relaxed methods).", "definitions": "A cluster is heaped if an atom sits on top of others, or stands over 1.2 Å above one and clearly further from the slab, so an upright one counts. Any other is called flat, and can be tilted, puckered or even three-dimensional. Either may be a saddle. One under which a bond of the slab has parted counts apart, as reacted. Reactions, alloying and defects weren't searched for. But for their difference, the energies are of the lower of flat and heaped, and a positive binding is a gain.", "known_errors": "This method missed our own marks against measurements. In r²SCAN+rVV10, dimers' binding on metals had a median error of 47% (0.09 eV; always guessing the measured median gives 34%), too strong in 6 of 14, with the right sign in 10 of 11 changes over 0.1 eV. Lone atoms' binding, nearly all on metals, had a median error of 26% (0.53 eV; always guessing the measured median gives 15%), too strong in 21 of 26, with the right sign in 48 of 62 changes over 0.1 eV. Whether the flat cluster of six is the lower gave the observed wetting in 50 of 59 pairs, and wrongly said 'wets' in 9 and 'does not wet' in 0, while guessing that metals alone are wetted gets 50. No nitride, silica or passivated face was among these. A search of twice the effort from another seed, on 25 random pairs of this sort, ended over 0.1 eV lower for 8 of 129 structures and as much higher for 1 (by at most 1.2 eV, or 11% of that one's binding against free atoms). It found 6 forms that the first hadn't, and missed 3. With a denser mesh (and a metal one layer thicker) or a wider sheet, the binding per atom of 12 clusters of four against free atoms moved by at most 0.09 eV (2%). Heaped less flat moved by at most 0.11 eV (10% of its mean size), but for one case whose new search missed the lowest heap, by 2.0 eV.", "energies_eV": {"heaped less flat, for the whole cluster (positive if flat is lower)": {"r²SCAN+rVV10": 1.5, "RPBE": 1.19, "PBEsol": 1.68}, "binding per atom, against lone adatoms": {"r²SCAN+rVV10": -0.04, "RPBE": -0.05, "PBEsol": -0.03}, "binding of the last atom, against a lone adatom": {"r²SCAN+rVV10": -0.05, "RPBE": -0.09, "PBEsol": -0.02}, "binding per atom, against free atoms": {"r²SCAN+rVV10": 2.96, "RPBE": 2.28, "PBEsol": 3.32}}, "agreement_on_the_sign": {"heaped less flat, for the whole cluster (positive if flat is lower)": "all 3 methods agree", "binding per atom, against lone adatoms": "too close to tell, as a value is within 0.04 eV of zero"}, "structures_in_r²SCAN+rVV10": {"surface_cell_ang": [[10.95, 0.0], [-3.65, 10.32]], "flat": {"shape": "a line", "raised_atoms": 0, "distances_between_neighbours_ang": [3.02, 3.28], "each_atom's_nearest_in_the_slab_ang": ["W 2.82, W 2.92, O 2.98, W 3.00", "W 2.89, W 2.91, O 3.12, W 3.13, O 3.29", "W 2.80, W 2.96, O 3.08"], "heights_over_the_clean_slab's_highest_atom_but_H_ang": [1.21, 1.39, 1.38], "largest_move_of_a_slab_atom_but_H_ang": 0.19, "bader_charge_e": 0.15, "atoms'_Hirshfeld_moments_muB": [0.0, 0.0, 0.0], "moment_of_the_cell_muB": 0.0, "work_function_eV": 4.68, "binding_within_the_cluster_lifted_off_and_frozen_eV": 2.38, "binding_of_that_frozen_cluster_to_the_slab_eV": 6.51, "distance_to_its_periodic_image_ang": 4.7, "atoms_from_its_middle_ang": ["Bi -1.09 3.00 -0.12", "Bi -0.04 -0.11 0.06", "Bi 1.13 -2.89 0.06"], "nearest_slab_atoms_ang": ["W 2.29 -3.38 -2.44", "W -0.45 4.40 -2.48", "W 1.34 -0.79 -2.38", "W -1.34 -0.91 -2.42", "W -2.26 1.67 -2.44", "W -0.39 -3.50 -2.41", "O -3.79 2.58 -1.32", "W 0.43 1.78 -2.39", "O 3.86 -2.53 -1.33", "O -2.84 0.01 -1.30", "O 2.95 0.06 -1.30", "W -3.10 4.27 -2.43", "O -1.89 -2.61 -1.29", "O 1.07 5.24 -1.31", "O 2.01 2.64 -1.29", "O -0.91 -5.21 -1.29"]}, "heaped": {"shape": "planar", "raised_atoms": 1, "distances_between_neighbours_ang": [3.06, 3.07], "each_atom's_nearest_in_the_slab_ang": ["O 2.87", "W 2.89, O 2.99, W 3.11, W 3.19, O 3.24", "W 2.91, O 2.99, W 3.05, W 3.08, O 3.14, O 3.31"], "heights_over_the_clean_slab's_highest_atom_but_H_ang": [2.77, 1.34, 1.32], "largest_move_of_a_slab_atom_but_H_ang": 0.13, "bader_charge_e": 0.22, "atoms'_Hirshfeld_moments_muB": [1.0, -0.1, -0.1], "moment_of_the_cell_muB": 1.0, "work_function_eV": 4.59, "binding_within_the_cluster_lifted_off_and_frozen_eV": 3.04, "binding_of_that_frozen_cluster_to_the_slab_eV": 4.36, "distance_to_its_periodic_image_ang": 5.5, "atoms_from_its_middle_ang": ["Bi 0.00 0.08 0.96", "Bi 2.71 0.04 -0.47", "Bi -2.70 -0.12 -0.49"], "nearest_slab_atoms_ang": ["O 0.11 -0.53 -1.84", "W 3.27 1.32 -3.00", "W -2.20 1.32 -2.97", "O -5.36 -0.49 -1.79", "W -3.97 -1.43 -2.94", "W -1.33 -1.33 -2.97", "W 1.53 -1.42 -2.95", "W 4.16 -1.31 -2.96", "O 4.78 2.16 -1.78", "O -0.68 2.17 -1.76"]}}, "lone_adatom": {"binding_against_the_free_atom_eV": {"r²SCAN+rVV10": 3.01, "RPBE": 2.33, "PBEsol": 3.34}, "in_r²SCAN+rVV10": {"each_atom's_nearest_in_the_slab_ang": ["W 2.81, W 2.89, W 2.94, O 2.99"], "heights_over_the_clean_slab's_highest_atom_but_H_ang": [1.17], "largest_move_of_a_slab_atom_but_H_ang": 0.17, "bader_charge_e": 0.08, "atoms'_Hirshfeld_moments_muB": [0.0], "moment_of_the_cell_muB": 0.0, "work_function_eV": 4.89}}, "free_atom's_unpaired_electrons": {"r²SCAN+rVV10": 3.0, "RPBE": 3.0, "PBEsol": 3.0}, "clean_slab_in_r²SCAN+rVV10": {"work_function_eV": 5.13}, "other_runs": "Those of the lone adatom, the clean slab and the other references are in this pair's record of two atoms, and each smaller cluster's in its own.", "run_times": ["relaxations with a learned potential, and not DFT, 4 runs (75 atoms): 1 to 15 s each on one shared H100.", "search for a cluster's structures on the learned potential PET-MAD-S v1.6.0 (75 atoms): 246 s on 8 vCPUs (Intel Xeon).", "search for a cluster's structures on the learned potential PET-OMat-S v1.0.0 (75 atoms): 205 s on 8 vCPUs (Intel Xeon).", "r²SCAN+rVV10 points of a first look at a cluster, in the DFT code, 6 runs (75 atoms): 10 to 12 s each on one H100.", "r²SCAN+rVV10 points of a first look at a cluster (first steps chosen on PET-MAD-S v1.6.0, corrected to them), in the DFT code, 2 runs (75 atoms): 17 to 18 s each on one H100.", "r²SCAN+rVV10 points of a first look at a cluster (first steps chosen on PET-OMat-S v1.0.0, corrected to them), in the DFT code (75 atoms): 19 s on one H100.", "r²SCAN+rVV10 points that relax a cluster (first steps chosen on PET-MAD-S v1.6.0, corrected to them), in the DFT code, 2 runs (75 atoms): 18 to 38 s each on one H100.", "r²SCAN+rVV10 points that relax a cluster, with the search for lower states (first steps chosen on PET-MAD-S v1.6.0, corrected to them), in the DFT code (75 atoms): 69 s on one H100.", "r²SCAN+rVV10 points that relax a cluster, with the search for lower states, in the DFT code, 2 runs (75 atoms): 76 to 106 s each on one H100.", "RPBE points that relax a cluster, with the search for lower states (first steps chosen on PET-MAD-S v1.6.0, corrected to them), in the DFT code (75 atoms): 32 s on one H100.", "PBEsol points that relax a cluster, with the search for lower states (first steps chosen on PET-MAD-S v1.6.0, corrected to them), in the DFT code (75 atoms): 30 s on one H100.", "r²SCAN+rVV10 single points of a cluster lifted off its slab, with the search for lower states, in the DFT code, 2 runs (3 atoms): 12 to 15 s each on one H100.", "RPBE points that relax a cluster, with the search for lower states, in the DFT code (75 atoms): 41 s on one H100.", "PBEsol points that relax a cluster, with the search for lower states, in the DFT code (75 atoms): 34 s on one H100."]}